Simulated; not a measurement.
{"material": "R-3m Pt₂Te₃(0001) on I4/mmm Sr₄P₂O(001)", "family": "metals on semiconductors and insulators", "design": {"substrate": "Sr4P2O", "film": "Pt2Te3", "fit": 1}, "method": "One abrupt interface between two stoichiometric slabs in vacuum, at 0 K, with the film strained to the substrate. Indices are on the axes of each space group's standard setting. Each crystal was relaxed beforehand in r²SCAN+rVV10 in VASP. The learned potential PET-MAD ranked its faces and endings, and with D3 chose the arrangement, and but for magnetic metals and some other magnets set the film's thinning and inner displacements and each slab's far face, which DFT holds as they are. r²SCAN+rVV10 in our DFT code (PAW, 480 eV, dipole correction) relaxed up to 6 Å on each side of the interface, and the same atoms of each slab alone, for up to three pairs of endings. The values are those of the pair with the highest work of separation less the cost of its two cuts, which is the potential's less what the bare slabs gain in DFT. Band edges are those of the unstrained bulk crystals in HSE06, plus any spin–orbit shift from r²SCAN in VASP, lined up by the atoms' potentials in each slab's middle, and followed to the interface along any field there.", "check_against_measurements": {"summary": "The barriers were compared with published measurements on 249 pairs, whatever face was measured and with a pair's two barriers related by its measured gap, and were 0.45 eV off for electrons and 0.53 for holes (root mean square), with the largest misses on wide gaps. Their differences between two substrates under one metal beat predicting none, though for electrons only narrowly without the gaps of over 5 eV, but those between two metals on one substrate didn't: they were 0.44 eV off against 0.38, though 70% of those measured at 0.2 eV or more had the right sign. The works were compared with those of 62 pairs, mostly from liquid drops on ceramics or glass and then raised by 28% (the median by which the solid metals' calculated surface energies exceed their liquids' measured surface tensions), and were 0.76 J/m² too high on average, most of all on nitrides, SiC and diamond, and their differences were worse than predicting none (1.04 against 0.54 J/m²). The dipole is unchecked. Where two metals' barriers were calculated to differ by 0.65 eV or more, the measured difference was typically a third of that, so a ranking of metals is the calculation's, and may not hold in real contacts. The 25 electron barriers that were calculated at 0.6 eV or less, with 1.5 eV or more for holes, were 0.5 eV too low on average. About a fifth of the library was added after this comparison: most of its magnets, ordered alloys and semimetals, every crystal of over 24 atoms, and those with Pr, Nd or a noble gas. Eleven electron barriers with those metals, seven of them Cr's, were then 0.77 eV off, or 0.43 without Cr on BN, which was 2.2 eV too low. Three more were stopped unfinished.", "properties": {"electron barrier": {"bar": "missed, with an error in a change of substrate of 0.63 eV, against a bar of 0.40 and 1.31 for predicting no change", "least_change_taken_as_resolved": "0.65 eV"}, "hole barrier": {"bar": "missed, with an error in a change of substrate of 0.80 eV, against a bar of 0.40 and 1.71 for predicting no change", "least_change_taken_as_resolved": "0.8 eV"}}, "failed": {"a barrier's change between two metals on one substrate": "an error of 0.44 eV, against a bar of 0.40 and 0.38 for predicting no change", "work of separation": "an error in a change of 1.04 J/m², against a bar of 0.45 and 0.54 for predicting no change"}}, "known_limit": "Against measurements of liquid metals on crystals with a gap, this method's works of separation did worse than predicting no change. They are those of ideal, clean faces, and can be many times the measured ones, above all on diamond, SiC and nitrides. Our DFT code often warns that a k-mesh, which is shifted off Γ, lacks the crystal's symmetry. For 107 bulk crystals with that warning, the HSE06 gaps were within 0.1 eV of VASP's. Its effect on the slabs is untested.", "warnings": ["Nothing tests how far the two crystals would react in time, or whether this interface could be grown. Other faces, endings or oxygen contents can give very different values."], "substrate": {"formula": "Sr4P2O", "space_group": "I4/mmm", "lattice_lengths_A": [4.796, 4.796, 15.947], "face": "(001)", "cells_in_the_ending": 1, "outer_planes_before_relaxing": "Sr, P at 0.6 Å, Sr₂O at 2.8 Å", "on_the_relaxed_bare_face": "each element's outermost atom lies at a depth of 0.0 Å for Sr, 0.6 Å for P and 2.6 Å for O", "hse06_gap_eV": 1.91, "r2scan_rvv10_gap_without_spin_orbit_coupling_eV": 1.52, "spin_orbit_coupling_included": true, "bare_ionisation_energy_eV": 3.77, "bare_electron_affinity_eV": 1.86}, "film": {"formula": "Pt2Te3", "space_group": "R-3m", "lattice_lengths_A": [4.014, 4.014, 51.778], "face": "(0001)", "cells_in_the_ending": 1, "outer_planes_before_relaxing": "Te, Pt at 1.4 Å, Te at 2.7 Å", "on_the_relaxed_bare_face": "each element's outermost atom lies at a depth of 0.0 Å for Te and 1.4 Å for Pt", "note": "The lattice lengths are the unstrained crystal's, and the bare levels the strained film's.", "bare_work_function_eV": 4.68}, "fit": "5 cells of Pt₂Te₃(0001) on 3 of Sr₄P₂O(001), with [10-10] along [1-10], in 69.0 Å² and 113 atoms; the film is strained by +1.4% and −2.4% in the plane and +1.2% along its normal", "values": {"electron_barrier_eV": 1.24, "hole_barrier_eV": 0.67, "work_of_separation_J_per_m2": 0.59, "shortest_distance_across_A": 3.36, "interface_dipole_eV": 1.58}, "standard_errors": {}, "definitions": {"electron_barrier_eV": "The substrate's conduction edge less the Fermi level.", "hole_barrier_eV": "The Fermi level less the substrate's valence edge.", "work_of_separation_J_per_m2": "The energy to part the interface into two relaxed slabs, with the film still strained.", "shortest_distance_across_A": "The shortest distance between an atom of the substrate and one of the film.", "interface_dipole_eV": "How far joining raises the film's levels against the substrate's, from where a common vacuum level puts them."}, "search": ["the learned potential PET-MAD, with D3's dispersion, relaxed 32 placings, and has a work of separation of 0.76 J/m² for this one", "Sr₄P₂O ends, before relaxing and in one cell of its face, in Sr, P at 0.6 Å, Sr₂O at 2.8 Å", "Pt₂Te₃ ends, before relaxing and in one cell of its face, in Te, Pt at 1.4 Å, Te at 2.7 Å"], "other_endings": [], "bonding": "shortest distance across 3.36 Å (Te–Sr, the film's atom first); contacts within 1.17 times their covalent radii and 0.7 Å of both atoms' shortest: Te–Sr 10.1 per nm² at 3.36–3.73 Å", "structure": {"cell_A": [[4.796, 4.796, 0.0], [-9.592, 4.796, 0.0], [0.0, 0.0, 53.76]], "symbols": "Sr P Sr Sr O P Sr Sr P Sr Sr O P Sr Sr P Sr Sr O P Sr Sr P Sr Sr O P Sr Sr P Sr Sr O P Sr Sr P Sr Sr O P Sr Sr P Sr Sr O P Sr Sr P Sr Sr O P Sr Sr P Sr Sr O P Sr Te Pt Te Te Pt Pt Te Te Pt Te Te Pt Te Te Pt Pt Te Te Pt Te Te Pt Te Te Pt Pt Te Te Pt Te Te Pt Te Te Pt Pt Te Te Pt Te Te Pt Te Te Pt Pt Te Te Pt Te", "substrate_atoms": 63, "positions_from_the_learned_potential_A": [[-4.79, 4.81, 7.3], [-2.4, 7.19, 7.87], [-2.4, 4.8, 10.01], [-4.8, 7.19, 10.02], [-4.8, 4.79, 9.9], [-2.4, 7.19, 12.22], [-4.8, 4.8, 12.86], [-2.4, 7.19, 15.25], [-4.8, 4.8, 15.89], [-4.8, 7.19, 18.04], [-2.4, 4.8, 18.04], [-2.4, 7.19, 18.04], [-4.8, 4.8, 20.2], [-2.4, 7.19, 20.83], [-4.8, 4.8, 23.23], [-2.4, 7.19, 23.86], [-2.4, 4.75, 26.15], [-4.73, 7.19, 25.99], [-4.79, 4.79, 25.92], [-2.38, 7.26, 28.13], [-5.02, 4.76, 28.89], [0.0, 0.01, 7.3], [2.39, 2.39, 7.87], [-7.2, 4.8, 10.01], [-0.0, 2.4, 10.02], [-4.8, 9.59, 9.9], [2.4, 2.4, 12.22], [0.0, 0.0, 12.86], [2.4, 2.4, 15.25], [-4.8, 9.59, 15.89], [0.0, 2.4, 18.04], [-7.19, 4.8, 18.04], [2.4, 2.4, 18.04], [0.0, 0.0, 20.2], [2.4, 2.4, 20.83], [0.0, 0.0, 23.23], [2.4, 2.4, 23.86], [-7.2, 4.85, 26.01], [-0.02, 2.39, 26.18], [-4.79, 9.59, 25.91], [-7.1, 7.2, 28.13], [-4.84, 9.3, 28.92], [0.0, 4.81, 7.3], [-2.4, 2.39, 7.87], [2.4, 4.8, 10.01], [-0.0, 7.19, 10.02], [-0.0, 4.79, 9.9], [-2.4, 2.4, 12.22], [0.0, 4.8, 12.86], [-2.4, 2.4, 15.25], [-0.0, 4.8, 15.89], [-4.8, 2.4, 18.04], [2.4, 4.8, 18.04], [-2.4, 2.4, 18.04], [0.0, 4.8, 20.2], [-2.4, 2.4, 20.83], [0.0, 4.8, 23.23], [-2.4, 2.4, 23.86], [2.4, 4.77, 26.01], [-0.02, 7.19, 25.99], [-0.0, 4.78, 25.94], [-2.46, 2.34, 28.14], [0.18, 5.04, 28.97], [-1.43, 3.42, 46.46], [-3.65, 4.09, 45.05], [-2.99, 1.87, 43.66], [-1.36, 3.51, 40.95], [-3.57, 4.17, 39.73], [-1.96, 5.78, 38.25], [-1.3, 3.57, 37.03], [-3.52, 4.25, 34.36], [-2.85, 2.02, 32.98], [-1.26, 3.62, 31.57], [-4.31, 6.3, 46.46], [-6.53, 6.96, 45.05], [-5.87, 4.75, 43.66], [-4.24, 6.39, 40.95], [-6.45, 7.05, 39.73], [-4.84, 8.66, 38.25], [-4.18, 6.44, 37.03], [-6.38, 7.11, 34.35], [-5.72, 4.9, 32.94], [-4.08, 6.52, 31.54], [-0.47, 7.26, 46.46], [-2.69, 7.92, 45.05], [-2.03, 5.7, 43.66], [-0.4, 7.35, 40.95], [-2.61, 8.01, 39.73], [-5.8, 4.82, 38.25], [-5.14, 2.61, 37.03], [-2.55, 8.09, 34.35], [-1.89, 5.85, 32.95], [-5.03, 2.63, 31.54], [2.41, 4.38, 46.46], [0.19, 5.04, 45.05], [0.85, 2.83, 43.66], [2.48, 4.47, 40.95], [0.26, 5.13, 39.73], [-2.92, 1.94, 38.25], [2.54, 4.52, 37.03], [0.32, 5.19, 34.35], [0.99, 2.98, 32.95], [2.56, 4.64, 31.54], [-8.14, 5.34, 46.46], [-0.77, 1.21, 45.05], [-4.91, 8.58, 43.66], [-8.07, 5.43, 40.95], [-0.7, 1.29, 39.73], [0.92, 2.9, 38.25], [-8.01, 5.48, 37.03], [-0.62, 1.35, 34.36], [-4.77, 8.73, 32.94], [-7.93, 5.58, 31.54]], "relaxed_positions_A": [[-4.79, 4.81, 7.3], [-2.4, 7.19, 7.87], [-2.4, 4.8, 10.01], [-4.8, 7.19, 10.02], [-4.8, 4.79, 9.9], [-2.4, 7.19, 12.22], [-4.8, 4.8, 12.86], [-2.4, 7.19, 15.25], [-4.8, 4.8, 15.89], [-4.8, 7.19, 18.04], [-2.4, 4.8, 18.04], [-2.4, 7.19, 18.04], [-4.8, 4.8, 20.2], [-2.4, 7.19, 20.83], [-4.8, 4.8, 23.23], [-2.4, 7.19, 23.86], [-2.4, 4.78, 26.1], [-4.77, 7.19, 25.99], [-4.8, 4.79, 26.02], [-2.39, 7.24, 28.11], [-4.95, 4.74, 28.79], [0.0, 0.01, 7.3], [2.39, 2.39, 7.87], [-7.2, 4.8, 10.01], [-0.0, 2.4, 10.02], [-4.8, 9.59, 9.9], [2.4, 2.4, 12.22], [0.0, 0.0, 12.86], [2.4, 2.4, 15.25], [-4.8, 9.59, 15.89], [0.0, 2.4, 18.04], [-7.19, 4.8, 18.04], [2.4, 2.4, 18.04], [0.0, 0.0, 20.2], [2.4, 2.4, 20.83], [0.0, 0.0, 23.23], [2.4, 2.4, 23.86], [-7.2, 4.82, 26.0], [-0.01, 2.39, 26.11], [-4.8, 9.59, 26.01], [-7.14, 7.2, 28.12], [-4.86, 9.41, 28.81], [0.0, 4.81, 7.3], [-2.4, 2.39, 7.87], [2.4, 4.8, 10.01], [-0.0, 7.19, 10.02], [-0.0, 4.79, 9.9], [-2.4, 2.4, 12.22], [0.0, 4.8, 12.86], [-2.4, 2.4, 15.25], [0.0, 4.8, 15.89], [-4.8, 2.4, 18.04], [2.4, 4.8, 18.04], [-2.4, 2.4, 18.04], [0.0, 4.8, 20.2], [-2.4, 2.4, 20.83], [0.0, 4.8, 23.23], [-2.4, 2.4, 23.86], [2.4, 4.79, 25.97], [-0.01, 7.2, 25.97], [0.0, 4.8, 26.09], [-2.43, 2.37, 28.11], [0.14, 4.95, 28.77], [-1.42, 3.43, 46.38], [-3.63, 4.09, 44.98], [-2.97, 1.87, 43.59], [-1.34, 3.51, 40.88], [-3.56, 4.18, 39.66], [-1.95, 5.79, 38.18], [-1.28, 3.57, 36.96], [-3.52, 4.25, 34.33], [-2.85, 2.02, 32.97], [-1.24, 3.63, 31.56], [-4.29, 6.31, 46.38], [-6.51, 6.97, 44.98], [-5.85, 4.75, 43.59], [-4.22, 6.39, 40.88], [-6.44, 7.05, 39.66], [-4.82, 8.66, 38.18], [-4.16, 6.45, 36.96], [-6.36, 7.11, 34.32], [-5.71, 4.9, 32.9], [-4.07, 6.53, 31.52], [-0.46, 7.27, 46.38], [-2.67, 7.93, 44.98], [-2.02, 5.71, 43.59], [-0.38, 7.35, 40.88], [-2.6, 8.01, 39.66], [-5.78, 4.83, 38.18], [-5.12, 2.61, 36.96], [-2.55, 8.1, 34.31], [-1.89, 5.86, 32.94], [-5.03, 2.63, 31.53], [2.42, 4.39, 46.38], [0.2, 5.05, 44.98], [0.86, 2.83, 43.59], [2.49, 4.47, 40.88], [0.28, 5.14, 39.66], [-2.9, 1.95, 38.18], [2.55, 4.53, 36.96], [0.33, 5.19, 34.33], [0.99, 2.98, 32.94], [2.56, 4.63, 31.53], [-8.13, 5.35, 46.38], [-0.76, 1.21, 44.98], [-4.89, 8.59, 43.59], [-8.06, 5.43, 40.88], [-0.68, 1.3, 39.66], [0.93, 2.91, 38.18], [-8.0, 5.49, 36.96], [-0.61, 1.35, 34.33], [-4.76, 8.74, 32.9], [-7.93, 5.59, 31.52]], "largest_force_eV_per_A": 0.015}, "run_times": ["structure search with the learned potential PET-MAD and D3 (113 atoms): 183 s on 16 vCPUs (AMD EPYC).", "r²SCAN+rVV10 potentials and edges of a bulk crystal in our DFT code (7 atoms): 6 s on 16 vCPUs (AMD EPYC).", "HSE06 band edges of a bulk crystal in our DFT code (7 atoms): 9 s on 16 vCPUs (AMD EPYC).", "r²SCAN+rVV10 relaxation of a slab in our DFT code, 3 runs (50 to 113 atoms): 64 to 892 s each on 16 vCPUs (AMD EPYC).", "r²SCAN+rVV10 single point of a slab in our DFT code, 3 runs (50 to 113 atoms): 75 to 585 s each on 16 vCPUs (AMD EPYC, Intel Xeon)."]}